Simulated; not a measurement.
{"formula": "Zr4AuZn", "space_group": "P4/mmm", "property": "plasma frequency and Fermi velocity", "method": {"name": "r²SCAN", "program": "The DFT code and BoltzTraP2 26.3.1", "known_error": "In our tests on 28 metals, its plasma frequencies missed the measured ones by 13% in the median and were mostly too high, most of all in the magnets Fe and FeSn, at 1.7 and 2.6 times the measured."}, "notes": ["BoltzTraP2 interpolated the bands from 164 irreducible k-points. The sums over the Fermi surface are at 300 K, without spin–orbit coupling. The plasma frequency is Drude's, unscreened. All electrons are taken to have one mean free path λ, which isn't calculated. Correlations that make electrons heavier are left out."], "values": {"plasma_frequency_eV": 3.4, "rms_fermi_velocity_1e5_m_per_s": 3.38, "resistivity_times_mean_free_path_1e-16_ohm_m2": 15.5, "lowest_plasma_frequency_eV": 2.88, "highest_plasma_frequency_eV": 3.64, "resistivity_times_mean_free_path_along_best_axis_1e-16_ohm_m2": 13.7, "resistivity_times_mean_free_path_along_worst_axis_1e-16_ohm_m2": 21.1}, "structure": {"cell": {"a": 3.295, "c": 11.451}, "sites": [["Zr", "2g", 0, 0, 0.3479], ["Zr", "2h", 0.5, 0.5, 0.1633], ["Au", "1a", 0, 0, 0], ["Zn", "1d", 0.5, 0.5, 0.5]], "relaxed_in": "r²SCAN", "starting_structure": "a guess, made by putting other elements into a structure that a learned potential had relaxed, and scaling its cell"}, "ground_state": {"method": "r²SCAN", "program": "dft", "energy_above_hull_meV_per_atom": 27, "magnetic_order": "none"}, "notes_on_the_results": {"notes": ["The plasma frequency is 3.64 eV in the ab plane and 2.88 along c, with a root mean square of 3.40. On their own k-mesh, these sums have 0.80 states per eV and atom at the Fermi level.", "The resistivity times λ is 13.7 × 10⁻¹⁶ Ω m² in the ab plane and 21.1 along c, with a harmonic mean of 15.5."]}, "run_times": {"this_property": ["r²SCAN single point with band energies, 2 runs (6 atoms, 392 k-points): 9 s (bands at 72 k-points) and 13 s (bands at 164 k-points) on 4 vCPUs (AMD EPYC).", "r²SCAN single point with band energies (6 atoms, 392 k-points, bands at 320 k-points): 11 s on 16 vCPUs (AMD EPYC).", "BoltzTraP2, band interpolation and Boltzmann transport, 2 runs (6 atoms): 3 s (5 bands, 72 irreducible k-points) and 3 s (6 bands, 164 irreducible k-points) on 4 vCPUs (AMD EPYC).", "Together these used 4.8 vCPU-minutes."]}}